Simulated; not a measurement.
{"material": "I-4 Cu₂ZnSnSe₄(100) on R-3m SrCN₂(01-12)", "family": "junctions of semiconductors and insulators", "design": {"substrate": "SrCN2", "film": "Cu2ZnSnSe4", "fit": 1}, "method": "One abrupt interface between two stoichiometric slabs in vacuum, at 0 K, with the film strained to the substrate. Indices are on the axes of each space group's standard setting. Each crystal was relaxed beforehand in r²SCAN+rVV10 in VASP. The learned potential PET-MAD ranked its faces and endings, and with D3 chose the arrangement, and but for magnetic metals and some other magnets set the film's thinning and inner displacements and each slab's far face, which DFT holds as they are. r²SCAN+rVV10 in our DFT code (PAW, 480 eV, dipole correction) relaxed up to 6 Å on each side of the interface, and the same atoms of each slab alone, for up to three pairs of endings. The values are those of the pair with the highest work of separation less the cost of its two cuts, which is the potential's less what the bare slabs gain in DFT. Band edges are those of the unstrained bulk crystals in HSE06, plus any spin–orbit shift from r²SCAN in VASP, lined up by the atoms' potentials in each slab's middle, and followed to the interface along any field there.", "check_against_measurements": {"summary": "The valence offsets were compared with published measurements on 103 pairs, whatever face was measured, and the conduction offsets on 40, many of them derived from measured gaps. They were 0.91 and 0.93 eV off (root mean square). Half of the valence offsets were within 0.38 eV, but 19 missed by over 1 eV, and the worst by 3.9 eV. Sorted afterwards, those with a face that is said to be made neutral by a partly filled plane, or with a warning of a field, did no better than predicting no change, and those with a gap of over 6 eV were about 1.2 eV off. The work and the dipole are unchecked. About a fifth of the library was added after this comparison: most of its magnets, ordered alloys and semimetals, every crystal of over 24 atoms, and those with Pr, Nd or a noble gas.", "properties": {"valence offset": {"bar": "missed, with a mean error in a change of 0.92 eV, against a bar of 0.35 and 1.76 for predicting no change", "least_change_taken_as_resolved": "0.95 eV"}, "conduction offset": {"bar": "missed, with a mean error in a change of 0.70 eV, against a bar of 0.35 and 1.42 for predicting no change", "least_change_taken_as_resolved": "0.95 eV"}}}, "warnings": ["Nothing tests how far the two crystals would react in time, or whether this interface could be grown. Other faces, endings or oxygen contents can give very different values."], "caution": "Some of these results are doubtful; see the notes after them.", "substrate": {"formula": "SrCN2", "space_group": "R-3m", "lattice_lengths_A": [3.952, 3.952, 15.122], "face": "(01-12)", "cells_in_the_ending": 1, "outer_planes_before_relaxing": "N, SrC at 0.5 Å, N at 1.0 Å", "on_the_relaxed_bare_face": "each element's outermost atom lies at a depth of 0.0 Å for N, 0.4 Å for C and 0.4 Å for Sr", "hse06_gap_eV": 4.41, "r2scan_rvv10_gap_without_spin_orbit_coupling_eV": 3.46, "spin_orbit_coupling_included": true, "bare_ionisation_energy_eV": 5.08, "bare_electron_affinity_eV": 0.68}, "film": {"formula": "Cu2ZnSnSe4", "space_group": "I-4", "lattice_lengths_A": [5.678, 5.678, 11.33], "face": "(100)", "cells_in_the_ending": 1, "outer_planes_before_relaxing": "Se₂, Cu₂ZnSn at 1.5 Å, Se₄ at 2.9 Å (the cut goes through a plane of Se₄, and leaves it partly filled, with Se₂)", "on_the_relaxed_bare_face": "each element's outermost atom lies at a depth of 0.0 Å for Se, 1.4 Å for Sn, 1.8 Å for Cu and 1.9 Å for Zn", "note": "The lattice lengths are the unstrained crystal's, and the bare levels the strained film's.", "hse06_gap_eV": 0.76, "r2scan_rvv10_gap_without_spin_orbit_coupling_eV": 0.08, "spin_orbit_coupling_included": true, "bare_ionisation_energy_eV": 5.97, "bare_electron_affinity_eV": 5.21}, "fit": "1 cell of Cu₂ZnSnSe₄(100) on 3 of SrCN₂(01-12), with [010] along [01-1-1], in 65.6 Å² and 136 atoms; the film is strained by +4.6% and −2.6% in the plane and −1.2% along its normal", "values": {"valence_offset_eV": -0.36, "conduction_offset_eV": -4.0, "work_of_separation_J_per_m2": 0.22, "shortest_distance_across_A": 2.86, "interface_dipole_eV": 0.53, "alignment": "staggered (type II), with the lower conduction edge in Cu₂ZnSnSe₄ and the higher valence edge in SrCN₂"}, "standard_errors": {"work_of_separation_J_per_m2": 0.01, "valence_offset_eV": 0.97, "conduction_offset_eV": 0.97, "interface_dipole_eV": 0.66, "shortest_distance_across_A": 0.43}, "definitions": {"valence_offset_eV": "The film's valence edge less the substrate's.", "conduction_offset_eV": "The film's conduction edge less the substrate's.", "work_of_separation_J_per_m2": "The energy to part the interface into two relaxed slabs, with the film still strained.", "shortest_distance_across_A": "The shortest distance between an atom of the substrate and one of the film.", "interface_dipole_eV": "How far joining raises the film's levels against the substrate's, from where a common vacuum level puts them.", "standard_errors": "Rough allowances for tied endings, a field in a slab, charge in r²SCAN's bands or a semimetal's gap on the k-mesh. They aren't statistical, and leave out the method's own error."}, "search": ["the learned potential PET-MAD, with D3's dispersion, relaxed 32 placings of 2 pairs of endings, and has a work of separation of 0.26 J/m² for this one", "SrCN₂ ends, before relaxing and in one cell of its face, in N, SrC at 0.5 Å, N at 1.0 Å", "Cu₂ZnSnSe₄ ends, before relaxing and in one cell of its face, in Se₂, Cu₂ZnSn at 1.5 Å, Se₄ at 2.9 Å (the cut goes through a plane of Se₄, and leaves it partly filled, with Se₂)"], "other_endings": ["in the same DFT with Cu₂ZnSnSe₄ ending in another arrangement of the same planes, which ranks 0.02 J/m² behind: valence offset +1.55 eV, conduction offset −2.10 eV, dipole +1.78 eV and work of separation 0.24 J/m², with a bare ionisation energy of 5.32 eV for Cu₂ZnSnSe₄ and Se–N nearest across (its joined cell's furthest atom, of Cu, moved 1.00 Å)", "another pair of endings ties with the first, in this ranking or in the potential's alone, so its values could have come first"], "bonding": "shortest distance across 2.86 Å (Se–N, the film's atom first); contacts within 1.17 times their covalent radii and 0.7 Å of both atoms' shortest: Se–Sr 3.0 per nm² at 3.25–3.35 Å", "structure": {"cell_A": [[0.0, 5.533, 0.0], [-11.857, 0.0, 0.0], [0.0, 0.0, 56.0]], "symbols": "N Sr C N N Sr C N N Sr C N N Sr C N N Sr C N N Sr C N N Sr C N N Sr C N N Sr C N N Sr C N N Sr C N N Sr C N N Sr C N N Sr C N N Sr C N N Sr C N N Sr C N N Sr C N Se Se Cu Cu Zn Sn Se Se Se Se Cu Cu Zn Sn Se Se Se Se Cu Cu Zn Sn Se Se Se Se Cu Cu Zn Sn Se Se Se Se Cu Cu Zn Sn Se Se Se Se Cu Cu Zn Sn Se Se Se Se Cu Cu Zn Sn Se Se Se Se Cu Cu Zn Sn Se Se", "substrate_atoms": 72, "positions_from_the_learned_potential_A": [[-3.95, 2.3, 7.23], [-5.93, 3.84, 7.63], [-7.9, 1.14, 7.58], [-7.9, 5.49, 7.97], [-5.93, 3.76, 10.19], [-7.9, 5.4, 10.63], [-5.93, 2.62, 10.67], [-5.93, 1.5, 11.15], [-3.95, 5.19, 13.26], [-5.93, 1.3, 13.77], [-7.9, 4.07, 13.77], [-7.9, 2.94, 14.28], [-5.93, 1.07, 16.38], [-7.9, 2.71, 16.89], [-5.93, 5.48, 16.89], [-5.93, 4.35, 17.4], [-3.94, 2.5, 19.49], [-5.93, 4.1, 20.04], [-7.9, 1.36, 19.99], [-7.89, 0.24, 20.48], [-5.93, 3.98, 22.67], [-7.88, 0.12, 23.05], [-5.93, 2.82, 23.11], [-5.94, 1.67, 23.51], [-11.85, 2.3, 7.23], [-1.97, 3.84, 7.63], [-3.95, 1.14, 7.58], [-3.95, 5.49, 7.97], [-1.98, 3.76, 10.19], [-3.95, 5.4, 10.63], [-1.98, 2.62, 10.67], [-1.98, 1.5, 11.15], [-0.0, 5.19, 13.26], [-1.98, 1.3, 13.77], [-3.95, 4.07, 13.77], [-3.95, 2.94, 14.28], [-1.98, 1.07, 16.38], [-3.95, 2.71, 16.89], [-1.98, 5.48, 16.89], [-1.98, 4.35, 17.4], [-0.0, 2.51, 19.5], [-1.97, 4.16, 20.03], [-3.97, 1.37, 19.96], [-4.0, 0.23, 20.43], [-1.94, 4.11, 22.61], [-3.95, 0.13, 23.03], [-1.99, 2.9, 22.86], [-2.03, 1.71, 23.07], [-7.9, 2.3, 7.23], [-9.88, 3.84, 7.63], [-11.85, 1.14, 7.58], [-11.85, 5.49, 7.97], [-9.88, 3.76, 10.19], [-11.86, 5.4, 10.63], [-9.88, 2.62, 10.67], [-9.88, 1.5, 11.15], [-7.9, 5.19, 13.26], [-9.88, 1.3, 13.77], [0.0, 4.07, 13.77], [-11.86, 2.94, 14.28], [-9.88, 1.07, 16.38], [0.0, 2.71, 16.89], [-9.88, 5.48, 16.89], [-9.88, 4.35, 17.4], [-7.92, 2.48, 19.5], [-9.89, 4.14, 20.05], [-11.84, 1.39, 20.0], [-11.82, 0.26, 20.49], [-9.88, 4.05, 22.69], [-0.02, 0.17, 23.13], [-9.85, 2.87, 23.04], [-9.82, 1.7, 23.39], [-9.26, 4.81, 48.68], [-6.0, 1.75, 48.77], [-5.38, 2.99, 46.98], [-1.78, 0.51, 46.14], [-9.95, 3.56, 46.89], [-7.57, 0.56, 47.31], [-3.43, 2.0, 45.82], [-0.12, 4.58, 45.77], [-6.22, 4.62, 45.58], [-9.13, 1.83, 45.54], [-10.69, 0.46, 44.28], [-7.69, 3.26, 44.25], [-4.72, 0.5, 44.28], [-1.76, 3.25, 44.25], [-9.2, 4.61, 42.96], [-6.13, 1.99, 42.91], [-0.2, 1.78, 42.8], [-3.28, 4.72, 42.75], [-4.7, 3.28, 41.45], [-1.74, 0.51, 41.44], [-10.63, 3.27, 41.45], [-7.67, 0.51, 41.45], [-3.27, 1.84, 40.15], [-0.2, 4.76, 40.1], [-6.13, 4.55, 39.99], [-9.2, 1.95, 39.94], [-10.63, 0.51, 38.65], [-7.67, 3.27, 38.64], [-4.7, 0.51, 38.65], [-1.74, 3.28, 38.64], [-9.2, 4.61, 37.35], [-6.13, 1.99, 37.3], [-0.2, 1.78, 37.19], [-3.28, 4.72, 37.14], [-4.7, 3.28, 35.85], [-1.74, 0.51, 35.84], [-10.63, 3.27, 35.85], [-7.67, 0.51, 35.84], [-3.27, 1.84, 34.54], [-0.2, 4.76, 34.49], [-6.13, 4.55, 34.39], [-9.2, 1.95, 34.34], [-10.63, 0.51, 33.04], [-7.67, 3.27, 33.03], [-4.7, 0.51, 33.04], [-1.74, 3.28, 33.03], [-9.2, 4.61, 31.74], [-6.13, 1.99, 31.69], [-0.18, 1.8, 31.58], [-3.29, 4.71, 31.54], [-4.76, 3.32, 30.2], [-1.76, 0.52, 30.27], [-10.65, 3.31, 30.2], [-7.69, 0.54, 30.26], [-3.19, 1.94, 28.95], [-0.31, 4.72, 28.88], [-6.07, 4.74, 28.74], [-9.35, 1.79, 28.68], [-11.28, 0.79, 27.48], [-7.71, 3.28, 28.31], [-4.06, 0.21, 27.64], [-1.61, 3.16, 27.2], [-11.67, 2.22, 25.75], [-3.51, 4.31, 25.92]], "relaxed_positions_A": [[-3.95, 2.3, 7.23], [-5.93, 3.84, 7.63], [-7.9, 1.14, 7.58], [-7.9, 5.49, 7.97], [-5.93, 3.76, 10.19], [-7.9, 5.4, 10.63], [-5.93, 2.62, 10.67], [-5.93, 1.5, 11.15], [-3.95, 5.19, 13.26], [-5.93, 1.3, 13.77], [-7.9, 4.07, 13.77], [-7.9, 2.94, 14.28], [-5.93, 1.07, 16.38], [-7.9, 2.71, 16.89], [-5.93, 5.48, 16.89], [-5.93, 4.35, 17.4], [-3.94, 2.5, 19.49], [-5.94, 4.09, 20.02], [-7.91, 1.35, 19.99], [-7.9, 0.23, 20.49], [-5.95, 4.0, 22.67], [-7.89, 0.13, 23.05], [-5.95, 2.84, 23.09], [-5.96, 1.69, 23.5], [-11.85, 2.3, 7.23], [-1.97, 3.84, 7.63], [-3.95, 1.14, 7.58], [-3.95, 5.49, 7.97], [-1.98, 3.76, 10.19], [-3.95, 5.4, 10.63], [-1.98, 2.62, 10.67], [-1.98, 1.5, 11.15], [0.0, 5.19, 13.26], [-1.98, 1.3, 13.77], [-3.95, 4.07, 13.77], [-3.95, 2.94, 14.28], [-1.98, 1.07, 16.38], [-3.95, 2.71, 16.89], [-1.98, 5.48, 16.89], [-1.98, 4.35, 17.4], [-0.01, 2.51, 19.5], [-1.98, 4.16, 19.99], [-3.97, 1.36, 19.95], [-4.01, 0.22, 20.41], [-1.97, 4.11, 22.6], [-3.98, 0.16, 22.99], [-2.0, 2.9, 22.86], [-2.03, 1.71, 23.11], [-7.9, 2.3, 7.23], [-9.88, 3.84, 7.63], [-11.85, 1.14, 7.58], [-11.85, 5.49, 7.97], [-9.88, 3.76, 10.19], [-11.86, 5.4, 10.63], [-9.88, 2.62, 10.67], [-9.88, 1.5, 11.15], [-7.9, 5.19, 13.26], [-9.88, 1.3, 13.77], [0.0, 4.07, 13.77], [-11.86, 2.94, 14.28], [-9.88, 1.07, 16.38], [0.0, 2.71, 16.89], [-9.88, 5.48, 16.89], [-9.88, 4.35, 17.4], [-7.92, 2.47, 19.5], [-9.89, 4.13, 20.01], [-11.84, 1.38, 19.99], [-11.82, 0.25, 20.47], [-9.89, 4.03, 22.68], [-0.05, 0.16, 23.06], [-9.87, 2.86, 23.08], [-9.86, 1.7, 23.47], [-9.23, 4.8, 48.67], [-5.97, 1.75, 48.75], [-5.36, 2.98, 46.97], [-1.75, 0.51, 46.12], [-9.92, 3.55, 46.88], [-7.55, 0.55, 47.29], [-3.41, 1.99, 45.81], [-0.09, 4.58, 45.75], [-6.2, 4.62, 45.56], [-9.1, 1.82, 45.53], [-10.66, 0.46, 44.27], [-7.66, 3.25, 44.24], [-4.69, 0.49, 44.26], [-1.73, 3.24, 44.24], [-9.18, 4.6, 42.94], [-6.1, 1.98, 42.89], [-0.18, 1.78, 42.78], [-3.25, 4.71, 42.73], [-4.68, 3.27, 41.44], [-1.71, 0.5, 41.43], [-10.61, 3.27, 41.44], [-7.64, 0.5, 41.43], [-3.25, 1.83, 40.14], [-0.17, 4.75, 40.09], [-6.11, 4.54, 39.98], [-9.18, 1.95, 39.93], [-10.6, 0.5, 38.63], [-7.64, 3.27, 38.63], [-4.68, 0.5, 38.64], [-1.72, 3.27, 38.63], [-9.18, 4.6, 37.33], [-6.1, 1.98, 37.28], [-0.18, 1.78, 37.18], [-3.25, 4.71, 37.13], [-4.68, 3.27, 35.83], [-1.71, 0.5, 35.82], [-10.61, 3.27, 35.83], [-7.64, 0.5, 35.82], [-3.25, 1.83, 34.53], [-0.17, 4.75, 34.48], [-6.11, 4.54, 34.37], [-9.18, 1.95, 34.32], [-10.6, 0.5, 33.03], [-7.64, 3.27, 33.02], [-4.68, 0.5, 33.03], [-1.72, 3.27, 33.02], [-9.18, 4.6, 31.72], [-6.1, 1.98, 31.67], [-0.17, 1.79, 31.57], [-3.27, 4.7, 31.53], [-4.76, 3.33, 30.19], [-1.75, 0.53, 30.26], [-10.62, 3.3, 30.17], [-7.69, 0.56, 30.23], [-3.18, 1.95, 28.96], [-0.32, 4.69, 28.89], [-6.07, 4.73, 28.71], [-9.36, 1.76, 28.62], [-11.36, 0.76, 27.46], [-7.69, 3.23, 28.3], [-4.02, 0.19, 27.67], [-1.56, 3.1, 27.18], [-11.58, 2.18, 25.71], [-3.35, 4.41, 25.91]], "largest_force_eV_per_A": 0.027}, "notes_on_the_results": {"known_limit": "Our DFT code often warns that a k-mesh, which is shifted off Γ, lacks the crystal's symmetry. For 107 bulk crystals with that warning, the HSE06 gaps were within 0.1 eV of VASP's. Its effect on the slabs is untested. ", "warnings": ["Cu₂ZnSnSe₄'s bare levels, and so the dipole, are those of its partly filled plane, and may be far from a real surface's. So may the line-up, where the crystals hardly bond.", "r²SCAN all but closes Cu₂ZnSnSe₄'s gap, so its edges are less sure.", "In r²SCAN's narrower gaps the two crystals' bands overlap, so charge that passes between them may make the offsets too small."]}, "run_times": ["structure search with the learned potential PET-MAD and D3 (136 atoms): 392 s on 16 vCPUs (AMD EPYC).", "r²SCAN+rVV10 potentials and edges of a bulk crystal in our DFT code, 2 runs (4 to 8 atoms): 8 to 9 s each on 16 vCPUs (AMD EPYC).", "HSE06 band edges of a bulk crystal in our DFT code, 2 runs (4 to 8 atoms): 6 to 23 s each on 16 vCPUs (AMD EPYC, Intel Xeon).", "r²SCAN+rVV10 relaxation of a slab in our DFT code, 5 runs (64 to 136 atoms): 112 to 1,311 s each on 16 vCPUs (AMD EPYC, Intel Xeon).", "r²SCAN+rVV10 single point of a slab in our DFT code, 5 runs (64 to 136 atoms): 57 to 313 s each on 16 vCPUs (Intel Xeon)."]}